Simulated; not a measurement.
{"formula": "SrIrO4", "space_group": "Pbcm", "property": "dielectric response", "method": {"name": "PBEsol+U (U = 2.5 eV on Ir) perturbation theory, at 0 K", "program": "dft", "known_error": "In our tests of PBEsol on magnetic insulators, nearly all with a U, the electronic permittivity was typically 17% above the measured one (17 crystals, whose mean errors ran from 5 to 40%), and the static one typically 15% off, mostly too high, and at worst by about 43% (19, many measured at room temperature), but no tested crystal had a moment on a 4d or 5d metal."}, "notes": ["HSE06, or a U, can also open a gap in a crystal that is really a metal, and an insulator's response then doesn't apply to it.", "The remaining notes are on the crystal's structure and ground state.", "A non-collinear magnetic order, of which none was calculated, may be lower.", "The ground state's band edges weren't searched for again with spin–orbit coupling, so its gap with that may be too wide. The ground state's two gaps alone don't show whether spin–orbit coupling has inverted the bands.", "Without a U, r²SCAN can turn an insulating oxide or halide with moments into a metal.", "The magnetic orders were compared without spin–orbit coupling, which is strong on Ir, and can change which is lowest.", "r²SCAN can give a metal moments that are too large, or that the real one lacks, and can choose the wrong order."], "caution": "Some of these results are doubtful; see the notes after them.", "structure": {"cell": {"a": 5.573, "b": 7.346, "c": 7.357}, "sites": [["Sr", "4d", 0.4783, 0.1868, 0.25], ["Ir", "4a", 0, 0, 0], ["O", "4c", 0.1391, 0.25, 0], ["O", "4d", 0.1157, 0.5266, 0.25], ["O", "8e", 0.3032, 0.5806, 0.5684]], "relaxed_in": "r²SCAN", "starting_structure": "a guess, made by putting other elements into another crystal's structure, and relaxing or resizing it with learned potentials"}, "values": {"static_permittivity": null, "electronic_permittivity": null, "ionic_permittivity": null, "refractive_index": null, "principal_refractive_indices": null, "birefringence": null, "reflectance_below_the_gap": null, "electronic_polarisability_Å3_per_formula_unit": null, "static_permittivity_tensor": null, "electronic_permittivity_tensor": null, "born_charges_e": null, "infrared_active_frequencies_cm-1": null, "permittivity_that_each_adds": null, "other_optical_frequencies_cm-1": null, "highest_polar_longitudinal_frequency_cm-1": null}, "ground_state": {"method": "r²SCAN", "program": "dft", "energy_above_hull_meV_per_atom": 13, "magnetic_order": "antiferromagnetic"}, "notes_on_the_results": {"notes": ["No permittivity is given. In r²SCAN the gap is under 0.3 eV, so the crystal was relaxed again in PBEsol+U, with a U of 2.5 eV on Ir. These results are for that crystal, and the structure that is given is the one from which it began. The new cell is 1.8% smaller. In PBEsol+U the crystal has no gap, so it screens a steady field completely.", "The crystal has no gap in r²SCAN, and a separate run found one of 1.20 eV in HSE06. That gap is without spin–orbit coupling, which could narrow or close it.", "The remaining notes are on the crystal's structure and ground state.", "Against the structure on which the magnetic orders were first compared, the lowest one's relaxation strains the crystal by up to 1.5%."]}, "run_times": {"this_property": ["PBEsol+U single point, 6 runs (48 atoms, 18 k-points, spin-polarised): 55 to 72 s each on 4 vCPUs (Intel Xeon), summing to 6.7 min.", "PBEsol+U single point (48 atoms, 150 k-points, spin-polarised): 36 s on 16 vCPUs (AMD EPYC).", "PBEsol+U search for the lowest filling of the orbitals (48 atoms, 4 k-points, spin-polarised, light settings): 14 min on 4 vCPUs (Intel Xeon).", "PBEsol+U relaxation, 2 runs (48 atoms, spin-polarised): 24 s (36 k-points, 6 steps) and 80 s (72 k-points, 5 steps) on 16 vCPUs.", "PBEsol+U single point with band energies (48 atoms, 150 k-points, bands at 107 k-points, spin-polarised): 86 s on 16 vCPUs (AMD EPYC).", "Together these used 2.4 vCPU-hours."]}}